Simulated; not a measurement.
{"formula": "Na2CdSi2S6", "space_group": "Cc", "property": "band gap", "method": {"name": "HSE06, without phonons or spin–orbit coupling, but for the values that name the coupling", "program": "dft", "known_error": "In our tests on crystals other than halides to which it gave 4 to 6 eV, HSE06 missed 14 measured band gaps by 0.4 eV on average, nearly always too narrow, and 28 edges of absorption by as much, either way."}, "values": {"band_gap_eV": 4.1, "gap_type": "direct", "valence_top_at": "Γ", "conduction_bottom_at": "Γ", "least_direct_gap_eV": 4.1, "band_gap_with_spin_orbit_eV": 4.1}, "structure": {"cell": {"a": 7.296, "b": 12.492, "c": 11.449, "beta": 99.04}, "sites": [["Na", "4a", 0, 0.0117, 0], ["Na", "4a", 0.1061, 0.2989, 0.6366], ["Cd", "4a", 0.1664, 0.2502, 0.2873], ["Si", "4a", 0.0376, 0.365, 0.0126], ["Si", "4a", 0.3547, 0.024, 0.7635], ["S", "4a", 0.0991, 0.4348, 0.8494], ["S", "4a", 0.1013, 0.0511, 0.2727], ["S", "4a", 0.2952, 0.3427, 0.1193], ["S", "4a", 0.3492, 0.1822, 0.8172], ["S", "4a", 0.3743, 0.2743, 0.4868], ["S", "4a", 0.392, 0.0013, 0.5795]], "relaxed_in": "r²SCAN", "starting_structure": "a guess, made by putting other elements into another crystal's structure, and relaxing or resizing it with learned potentials"}, "ground_state": {"method": "r²SCAN", "program": "dft", "energy_above_hull_meV_per_atom": 2, "band_gap_eV": 3.54, "magnetic_order": "none"}, "notes_on_the_results": {"notes": ["Spin–orbit coupling doesn't change the gap in r²SCAN on this structure, and so is taken not to change HSE06's."]}, "run_times": {"this_property": ["HSE06 single point with band energies (22 atoms, 12 k-points, bands at 5 k-points): 37 s on 16 vCPUs (Intel Xeon).", "r²SCAN+SOC single point with band energies (22 atoms, 24 k-points, with a search for the band edges over many further k-points): 69 s on 16 vCPUs (AMD EPYC).", "Together these used 28 vCPU-minutes.", "Of these, the runs added for a study of the band edges with spin–orbit coupling (methods run: r²SCAN+SOC) used 18 vCPU-minutes.", "A calculation may also rest on runs that weren't added for it."]}}